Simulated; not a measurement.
{"title": "A surface atom desorbs with its end groups (the surface: bare amorphous InGaZnO₄; the earlier steps: 3 × HBr on one In; what leaves with it: Br₃; the atom: In)", "sort": "a surface atom desorbs with its end groups", "series": [{"series": "A surface atom desorbs with its end groups (the earlier steps: 3 × HBr on one cation; what leaves with it: Br₃)", "what_changes": "the surface and its site", "here": "bare amorphous InGaZnO₄; In"}, {"series": "A surface atom desorbs with its end groups (the surface: bare amorphous InGaZnO₄; the earlier steps: 3 × HX on one In; what leaves with it: X₃; the atom: In)", "what_changes": "the halogen X", "here": "Br"}], "method": "The structures were to be converged with r²SCAN+rVV10 on a slab, in VASP 6.6.1, after any search for them with a learned potential.", "no_result": "The step wasn't searched, since the product of the earlier step *InBr + *O + HBr(g) → *InBr–Br + *O–H rearranged as it relaxed. ", "run_times": ["search for the lowest product with the learned potential PET-MAD and D3(BJ), 3 runs (95 to 97 atoms): 303 to 401 s each on 16 vCPUs (AMD EPYC, Intel Xeon).", "r²SCAN+rVV10 relaxation in VASP, with the learned potential PET-MAD choosing the steps, 7 runs (93 to 97 atoms): 642 to 2,259 s each on 32 vCPUs (AMD EPYC, Intel Xeon).", "r²SCAN+rVV10 single point in VASP, after a rough start in RPBE, 7 runs (93 to 97 atoms): 612 to 933 s each on 32 vCPUs (AMD EPYC, Intel Xeon).", "r²SCAN+rVV10 relaxation of a molecule in VASP, with the learned potential PET-MAD choosing the steps (2 atoms): 61 s on 8 vCPUs (AMD EPYC).", "r²SCAN+rVV10 single point of a molecule in VASP, after a rough start in RPBE (2 atoms): 95 s on 8 vCPUs (AMD EPYC)."]}